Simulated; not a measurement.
{"series": "Core-level shifts of the host's atoms around an interstitial guest next to an interstitial O in germanium", "what_changes": "the guest and the charge, and with them at times the shape or the kind of site", "about": "These values are gathered from the members' own records, and the series may have further members that aren't given here. A pair of members is compared in the methods that have both. The methods disagree on it if two put it in opposite orders, each by more than any stated margin, and it's otherwise too close to tell if one is within that margin. Signs are counted likewise. A percentage is null where the mean size is within the margin. Agreement between methods doesn't show that they're right.", "quantities": [{"quantity": "the Ge 2p shift of the defect's own Ge, or else of the one whose bonds it changes most, or if our count of bonds finds none, of the one within 5.5 Å that has the largest initial-state shift, against its own site in the perfect crystal (or, if it's on none, the mean of the sites), in eV", "methods_and_checks": ["Each is a ΔSCF shift in VASP, with a whole core hole, on r²SCAN's structure in a cell of 216 sites, and is positive for a higher binding energy. A small v is a vacancy. This method missed its lab check: r²SCAN's shifts of hosts' atoms were a mean 56% off those measured for the same bonds at surfaces, at interfaces and in films, mostly too large at charged defects and too small at neutral ones, and its shifts of guests were 89% off. That of Si–H in silicon had the wrong sign, and no metal's line was checked. With one k-point, atoms that should be alike beside a deep defect in silicon can differ in their places and shifts, and the most shifted of them is the one given. This host's narrow gap probably gives it the same error."], "members": [{"member": "F_i–O_i(+1)", "note": "The Ge is on or near a site of its own, 1.8 Å from the nearest part of the defect, and has 1 O at 1.78 Å, 1 F at 1.88 Å and 2 Ge at 2.41 Å.", "r²SCAN": 1.31, "HSE06": 1.37, "PBEsol": 1.12}, {"member": "F_i–O_i(-1)", "note": "The Ge is on or near a site of its own, 1.8 Å from the nearest part of the defect, and has 1 O at 1.79 Å, 1 F at 2.13 Å and 3 Ge at 2.42 to 2.48 Å.", "r²SCAN": -0.07, "HSE06": -0.08, "PBEsol": -0.08}, {"member": "O_i–O_i(0)", "note": "The Ge is on or near a site of its own, 1.8 Å from the nearest part of the defect, and has 2 O at 1.79 Å and 2 Ge at 2.40 Å.", "r²SCAN": 0.46, "HSE06": 0.45, "PBEsol": 0.38}], "agreement": {"margin": 0.1, "all methods": {"on_each_member's_sign": {"agree": 2, "disagree": 0, "too_close_to_tell": 1}, "on_each_pair's_order": {"agree": 3, "disagree": 0}}, "HSE06 against r²SCAN": {"on_each_member's_sign": {"agree": 2, "disagree": 0, "too_close_to_tell": 1}, "on_each_pair's_order": {"agree": 3, "disagree": 0}, "mean_difference": 0.0133, "mean_absolute_difference_as_percent_of_the_mean_size": 4.3, "mean_absolute_difference_in_changes_between_members_as_percent_of_their_mean_size": 5.1}, "PBEsol against r²SCAN": {"on_each_member's_sign": {"agree": 2, "disagree": 0, "too_close_to_tell": 1}, "on_each_pair's_order": {"agree": 3, "disagree": 0}, "mean_difference": -0.0933, "mean_absolute_difference_as_percent_of_the_mean_size": 15.2, "mean_absolute_difference_in_changes_between_members_as_percent_of_their_mean_size": 13.0}}}]}